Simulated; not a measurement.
{"property": "structure and energy of a dislocation's core", "host": "InP", "host_structure": "zinc-blende", "dislocation": "Lomer edge dislocation", "burgers_vector": "1/2⟨110⟩, 4.18 Å long", "line": "⟨110⟩", "glide_plane": "{001}", "form": "5/7 ring (rings as seen along the line)", "series": "The Lomer edge dislocation by host and by form, and the dislocations of InP.", "cell": "A periodic cell of 280 atoms, 8.4 Å long along the line, has two straight dislocations of opposite sign. Each lies 21 Å from the nearest other, and the cell was strained to cancel its mean stress, except along the line. The two cores are chemically unlike, and can carry opposite charges, which shifts each one's electrostatic potential.", "method": "Plane-wave PAW DFT, at 0 K, with no vibrations or spin–orbit coupling. Every run has a cutoff of 330 eV (the middle of its fade, and below the program's default for many elements) and Gaussian smearing of 0.01 eV. r²SCAN relaxed the structures, at its own lattice. The values in HSE06 and a dielectric-dependent r²SCAN hybrid (10.3% exact exchange, which is 1/ε∞ in r²SCAN) are single points on those. Each supercell's energy follows the DFT code's search for lower electronic states, magnetic ones included. Forces are under 0.005 eV/Å on a 1×1×2 k-mesh that is shifted by a quarter step. The final energies and bands are on Γ-centred meshes, of 1×1×6 in r²SCAN, and 1×1×4 in HSE06 and the dielectric-dependent r²SCAN hybrid.", "search": "Classical potentials, fitted to other crystals of this sort or to this one, relaxed 2848 starts from elasticity, some after heating. DFT relaxed 3 of their low or well-known forms. The learned potential PET-MAD then relaxed 320 random leaps from the lowest, and DFT relaxed 2 of its other forms. Only neutral, stoichiometric cells of this period were tried.", "definition": "Energies are for each Å of one dislocation, as the mean of the two. The excess is over the same atoms in the perfect crystal, and depends on this cell. The core's energy is that less the array's anisotropic elastic energy, such that a lone dipole of width d along x has 2 E_core + 2 K ln(d/b). So it depends on the choice of b as the core's radius. The excess volume is the cell's over the crystal's for the same atoms, at the crystal's length along the line. Forms are compared by the core's energy, with r²SCAN's elastic energies in every method.", "known_errors": "This kind of calculation missed its check against measurements. Only 4 of 11 HSE06 level depths were within a factor of 1.5 (median error 61%), and those of partials in CdTe, ZnSe and GaN, which charge each other in these cells, were 680–850% too deep. r²SCAN matched 9 of 11 imaged forms, no better than guessing, missing AlN's edge and GaN's mixed core. Two spacings in CdTe were 1% and 11% too wide. Energies and bond lengths are unchecked. For the lowest forms of 12 partials and Lomer dislocations, a cell with 1.8 times the atoms changed the core's energy by 0.005 eV/Å (2%) on average, and the array's HSE06 gap by 0.05 eV (5%). Split and metallic cores can change several times as much. In 19 random cases, twice as many leaps from another seed found a lower form twice, by up to 0.015 eV/Å (4%), and once missed the first search's, by 0.07 eV/Å (12%). In 58 tests of r²SCAN, PBEsol and RPBE on small cells, these settings gave forces within 0.5% of those at 600 eV with the default cores.", "doubts": ["Some of these results are doubtful; see the notes after them."], "excess_energy_eV_per_ang": {"r²SCAN": 0.945, "HSE06": 0.964, "dielectric-dependent r²SCAN hybrid": 0.979}, "in_r²SCAN": {"core_energy_eV_per_ang": 0.244, "elastic_energy_eV_per_ang": 0.701, "prefactor_K_eV_per_ang": 0.45, "excess_volume_ang3_per_ang": 1.9, "crystal": {"lattice_ang": {"a": 5.907}, "stiffness_GPa": {"C11": 98, "C12": 53, "C44": 46}}}, "forms": {"energy_over_r²SCAN's_lowest_form_eV_per_ang": {"5/7 ring (rings as seen along the line)": {"r²SCAN": 0.0, "HSE06": 0.0, "dielectric-dependent r²SCAN hybrid": 0.0}, "In core: another bonding, which relaxed from the start '6/8 ring'; P core: 6/8 ring (rings as seen along the line)": {"r²SCAN": 0.393, "HSE06": 0.401, "dielectric-dependent r²SCAN hybrid": 0.408}}, "agreement": "No method puts another form more than 0.005 eV/Å below r²SCAN's lowest.", "caution": "Some of these results are doubtful; see the notes after them.", "notes_on_the_results": {"caution": ["The forms' two cores ended from 21 to 29 Å apart along x. The elastic term makes up for that only roughly: one 60° core of Si differed by 0.06 eV/Å (18%) between 17 and 21 Å."]}}, "Kohn_Sham_levels": {"about": "In eV above the perfect crystal's valence edge, as the potential at the atoms farthest from the cores places it, and at the mesh's k-points. They include the shifts from the array's strain. Where has_gap is false, bands overlap or are partly filled. bands has up to four filled and four empty ones that reach into the gap (in a magnetic cell each is one spin's), each as its lowest and highest level, its filling, and at its end nearest mid-gap its shares within 2.3 bonds of the P core and the In core (where an even spread gives 0.11).", "r²SCAN": {"crystal's_gap": 1.03, "highest_filled_level": 0.37, "lowest_empty_level": 0.61, "has_gap": true}, "HSE06": {"crystal's_gap": 1.36, "highest_filled_level": 0.44, "lowest_empty_level": 0.91, "has_gap": true, "bands": [[-0.03, 0.16, 1.0, 0.01, 0.4], [-0.03, 0.25, 1.0, 0.03], [0.33, 1.0, 0.0, 0.75], [0.33, 0.44, 1.0, 0.0, 0.67], [0.91, 1.9, 0.0, 0.24, 0.12]]}, "dielectric-dependent r²SCAN hybrid": {"crystal's_gap": 1.5, "highest_filled_level": 0.42, "lowest_empty_level": 1.03, "has_gap": true}}, "structure_in_r²SCAN": {"about": "z is along the line, and y normal to {001}. The atoms nearest to a core are given as element, x, y and z in Å from its middle, and Löwdin charge in e (less the cell's mean). Atoms count as bonded within 1.2 times the crystal's bond, and like ones that share no unlike neighbour within 1.22 times their covalent radii's sum and 1.4 bonds (1.5 if both lack a neighbour). A core is named after the element of most of its oddly bonded atoms.", "cell_ang": [[20.67, -20.98, -2.09], [20.67, 20.98, 2.08], [0.0, 0.0, 8.35]], "P core": {"period_ang": 4.18, "in_8.35_ang_of_line": {"rings_of_3_4_5_or_7_atoms": {"5": 4, "7": 4}, "atoms_without_their_four_usual_neighbours": {"P bonded to 3 In and 1 P": 4}}, "shortest_and_longest_bonds_ang": {"In–P": [2.47, 2.72], "P–P": [2.23, 2.23]}, "least_and_greatest_bond_angle_deg": [92, 129], "least_and_greatest_Voronoi_volume_percent_over_the_crystal's": [-10.0, 14.6], "atoms": ["P 1.11 0.29 0.00 -0.14", "P 1.12 0.29 4.18 -0.14", "P -1.12 0.29 4.18 -0.14", "P -1.12 0.30 0.00 -0.14", "In 1.77 1.68 6.27 0.29", "In 1.77 1.68 2.09 0.29", "In -1.78 1.68 6.27 0.29", "In -1.78 1.68 2.09 0.29", "In 2.72 -1.73 0.00 0.31", "In 2.72 -1.73 4.18 0.31", "In -2.73 -1.73 0.00 0.31", "In -2.73 -1.73 4.18 0.31", "P 0.00 3.39 6.27 -0.32", "P 0.00 3.39 2.09 -0.32", "P 2.33 -3.20 2.09 -0.31", "P 2.33 -3.20 6.27 -0.31", "P -2.33 -3.20 2.09 -0.31", "P -2.33 -3.20 6.27 -0.31", "In 0.00 -4.59 2.09 0.32", "In 0.00 -4.59 6.27 0.32", "In 0.00 4.74 0.00 0.31", "In 0.00 4.75 4.18 0.31"]}, "In core": {"period_ang": 4.18, "in_8.35_ang_of_line": {"rings_of_3_4_5_or_7_atoms": {"5": 4, "7": 4}, "atoms_without_their_four_usual_neighbours": {"In bonded to 1 In and 3 P": 4}}, "shortest_and_longest_bonds_ang": {"In–P": [2.47, 2.79], "In–In": [2.74, 2.74]}, "least_and_greatest_bond_angle_deg": [99, 133], "least_and_greatest_Voronoi_volume_percent_over_the_crystal's": [-9.2, 22.1], "atoms": ["P 0.00 2.42 2.09 -0.30", "P 0.00 2.42 6.26 -0.30", "In -1.37 -2.02 4.17 0.13", "In -1.37 -2.02 8.35 0.13", "In 1.37 -2.02 8.35 0.13", "In 1.37 -2.02 4.17 0.13", "In -2.52 1.22 6.26 0.32", "In -2.52 1.21 2.09 0.32", "In 2.52 1.22 6.26 0.32", "In 2.52 1.21 2.08 0.32", "P -3.08 -0.18 8.35 -0.30", "P -3.08 -0.17 4.18 -0.30", "P 3.09 -0.18 8.35 -0.30", "P 3.09 -0.17 4.17 -0.30", "P -1.95 -3.37 6.26 -0.31", "P -1.95 -3.37 2.09 -0.31", "P 1.95 -3.37 2.09 -0.31", "P 1.95 -3.37 6.26 -0.31", "In 0.00 4.01 8.35 0.30", "In 0.00 4.01 4.17 0.30"]}}, "notes_on_the_results": {"doubts": ["So whatever happens over about 5 Å from a core may owe more to the cell than to a lone dislocation."]}, "run_times": ["r²SCAN relaxations of a clean dipole's atoms and cell, in the DFT code, 3 runs (280 atoms): 50 to 72 s each on one H200.", "r²SCAN single point of a clean dipole, with a search for lower electronic states, in the DFT code (280 atoms): 27 s on one H200.", "HSE06 single point of a clean dipole, with a search for lower electronic states, in the DFT code (280 atoms): 57 s on one H100.", "dielectric-dependent r²SCAN hybrid single point of a clean dipole, with a search for lower electronic states, in the DFT code (280 atoms): 59 s on one H100.", "a search for other forms of the cores, with the learned potential PET-MAD, 2 runs (280 atoms): 420 to 515 s each on 16 vCPUs (AMD EPYC, Intel Xeon).", "r²SCAN single point of the perfect supercell, with a search for lower electronic states, in the DFT code (280 atoms): 22 s on one H200.", "HSE06 single point of the perfect supercell, with a search for lower electronic states, in the DFT code (280 atoms): 33 s on one H200.", "dielectric-dependent r²SCAN hybrid single point of the perfect supercell, with a search for lower electronic states, in the DFT code (280 atoms): 43 s on one H100.", "r²SCAN relaxations of a clean dipole's atoms and cell, in the DFT code (280 atoms): 77 s on one H100."]}